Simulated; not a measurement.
{"material": "Pca2₁ Bi₂WO₆(010) on F-43m AlP(100)", "family": "junctions of semiconductors and insulators", "design": {"substrate": "AlP", "film": "Bi2WO6", "fit": 1}, "method": "Our DFT code. r²SCAN+rVV10 with PAW at 480 eV and a dipole correction, on two stoichiometric slabs that meet at one interface, in vacuum. A metal's slab is about 12 Å thick, and another's about 18 to 22 Å, or less in the densest crystals. The learned potential PET-MAD, with D3, thins the strained film, relaxes each slab's far face, and searches the placings of a few stored endings. It moves a magnetic metal, and some other magnets, only as a whole, and those thin as a usual metal does. For up to three pairs of endings, DFT then relaxes up to 6 Å on each side of the interface, with the rest of the film rigid, and the same atoms of each slab alone. The values are those of the pair with the highest work of separation less the cost of its two cuts, which is the potential's less what the bare slabs gain in DFT. Band edges are the unstrained bulk crystals' in HSE06, plus spin–orbit shifts from r²SCAN in VASP where an element is as heavy as Cu (in a magnet, only with Se, Br, Te or I). They are lined up by the atoms' potentials in each slab's middle, and followed to the interface along any field there. Where a metal's carriers enter r²SCAN's own bands, they are read just behind the relaxed atoms. The crystals were relaxed once beforehand in VASP's r²SCAN+rVV10, and PET-MAD ranked their faces.", "check_against_measurements": {"summary": "The valence offsets were compared with published measurements on 103 pairs, whatever face was measured, and the conduction offsets on 40, many of them derived from measured gaps. They were 0.91 and 0.93 eV off (root mean square). Half of the valence offsets were within 0.38 eV, but 19 missed by over 1 eV, and the worst by 3.9 eV. Sorted afterwards, those with a face that is said to be made neutral by a partly filled plane, or with a warning of a field, did no better than predicting no change, and those with a gap of over 6 eV were about 1.2 eV off. The work and the dipole are unchecked. About a fifth of the library was added after this comparison: most of its magnets, ordered alloys and semimetals, every crystal of over 24 atoms, and those with Pr, Nd or a noble gas.", "properties": {"valence offset": {"bar": "missed, with a mean error in a change of 0.92 eV, against a bar of 0.35 and 1.76 for predicting no change", "least_change_taken_as_resolved": "0.95 eV"}, "conduction offset": {"bar": "missed, with a mean error in a change of 0.70 eV, against a bar of 0.35 and 1.42 for predicting no change", "least_change_taken_as_resolved": "0.95 eV"}}}, "known_limit": "Our DFT code often warns that a k-mesh, which is shifted off Γ, lacks the crystal's symmetry. For 107 bulk crystals with that warning, the HSE06 gaps were within 0.1 eV of VASP's. Its effect on the slabs is untested.", "no_result": "The band edges of bulk Bi₂WO₆ couldn't be calculated, so no DFT was run on the interface. The electrons did not reach self-consistency.", "run_times": ["r²SCAN+rVV10 potentials and edges of a bulk crystal in our DFT code, 2 runs (2 to 36 atoms): 12 s each on 16 vCPUs (AMD EPYC).", "HSE06 band edges of a bulk crystal in our DFT code (2 atoms): 4 s on 16 vCPUs (AMD EPYC).", "HSE06 band edges of a bulk crystal in our DFT code (36 atoms): 23 s on 60 vCPUs (AMD EPYC).", "a step, with no result: 843 s on 16 vCPUs (AMD EPYC).", "structure search with the learned potential PET-MAD and D3 (100 atoms): 462 s on 16 vCPUs (AMD EPYC)."]}